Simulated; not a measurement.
{"series": "Wet etching by H₂F₃⁻, with 3 further water molecules: Si(OSiH₃)₂R–OSiH₃", "what_changes": "the group R on the centre", "about": "These values are gathered from the members' own records, and the series may have further members that aren't given here. A pair of members is compared in the methods that have both. The methods disagree on it if two put it in opposite orders, each by more than any stated margin, and it's otherwise too close to tell if one is within that margin. Signs are counted likewise. A percentage is null where the mean size is within the margin. Agreement between methods doesn't show that they're right.", "quantities": [{"quantity": "the free-energy barrier at 25 °C, in kJ/mol, as the largest rise from the separate reactants, their complex or an intermediate", "methods_and_checks": ["Each cluster is a free molecule, whose name gives the bond that breaks after a dash, or as atoms 1 and 2 of its SMILES, and one step's rate isn't a film's etch rate. The functionals' values are def2-TZVPD single points by PySCF 2.15.1, in SMD water unless another continuum is named, on B3LYP-D4's structures, which a learned potential proposed, and with B3LYP-D4's vibrations. Any CCSD(T) is Psi4 1.11's DLPNO, with MP2's correction to the basis limit and ωB97M-V's solvation. The separate reactants are the cluster alone, and the etchant with its waters, each at 1 mol/L but for water, which is pure. Every method's barrier is along the path whose top is the lowest found by ωB97M-V, though it may start from a minimum beside that path, and every method's highest free energy is on that same path, which needn't be the lowest by the other methods. These calculations missed their check against measurements. ωB97M-V's barriers are 13 kJ/mol (17%) off on average for molecules in water, and order 49 of 53 clearly different pairs rightly, but its differences are about as far off as the measured ones are large. Against films' etch rates it's 27 kJ/mol (30%) off for Si, Ge and their compounds, and 44 (54%) too low for metals' oxides. It orders only 24 of 35 clear pairs of films rightly, and wrongly makes nitride faster than silica in dilute HF, and Ge slower than Si in H₂O₂."], "members": [{"member": "Si(OSiH₃)₂(OH)–OSiH₃", "note": "Associative.", "ωB97M-V": 43.9, "PBE0-D3(BJ)": 56.2, "r²SCAN-D4": 39.9, "LC-ωPBE-D3(BJ)": 55.6, "ωB97M-V in C-PCM": 53.2}, {"member": "Si(OSiH₃)₂F–OSiH₃", "note": "Associative.", "ωB97M-V": 45.2, "PBE0-D3(BJ)": 54.4, "r²SCAN-D4": 44.8, "LC-ωPBE-D3(BJ)": 54.9, "ωB97M-V in C-PCM": 58.8}, {"member": "Si(OSiH₃)₂(CH₃)–OSiH₃", "note": "Associative.", "ωB97M-V": 65.4, "PBE0-D3(BJ)": 76.1, "r²SCAN-D4": 59.1, "LC-ωPBE-D3(BJ)": 78.1, "ωB97M-V in C-PCM": 74.9}], "agreement": {"margin": 4.0, "all methods": {"on_each_member's_sign": {"agree": 3, "disagree": 0}, "on_each_pair's_order": {"agree": 2, "disagree": 0, "too_close_to_tell": 1}}, "PBE0-D3(BJ) against ωB97M-V": {"on_each_member's_sign": {"agree": 3, "disagree": 0}, "on_each_pair's_order": {"agree": 2, "disagree": 0, "too_close_to_tell": 1}, "mean_difference": 10.7, "mean_absolute_difference_as_percent_of_the_mean_size": 20.8, "mean_absolute_difference_in_changes_between_members_as_percent_of_their_mean_size": 14.4}, "r²SCAN-D4 against ωB97M-V": {"on_each_member's_sign": {"agree": 3, "disagree": 0}, "on_each_pair's_order": {"agree": 2, "disagree": 0, "too_close_to_tell": 1}, "mean_difference": -3.57, "mean_absolute_difference_as_percent_of_the_mean_size": 6.9, "mean_absolute_difference_in_changes_between_members_as_percent_of_their_mean_size": 27.4}, "LC-ωPBE-D3(BJ) against ωB97M-V": {"on_each_member's_sign": {"agree": 3, "disagree": 0}, "on_each_pair's_order": {"agree": 2, "disagree": 0, "too_close_to_tell": 1}, "mean_difference": 11.4, "mean_absolute_difference_as_percent_of_the_mean_size": 22.1, "mean_absolute_difference_in_changes_between_members_as_percent_of_their_mean_size": 14.0}, "ωB97M-V in C-PCM against ωB97M-V": {"on_each_member's_sign": {"agree": 3, "disagree": 0}, "on_each_pair's_order": {"agree": 2, "disagree": 0, "too_close_to_tell": 1}, "mean_difference": 10.8, "mean_absolute_difference_as_percent_of_the_mean_size": 21.0, "mean_absolute_difference_in_changes_between_members_as_percent_of_their_mean_size": 20.0}}}, {"quantity": "the path's highest free energy above the separate reactants at 25 °C, in kJ/mol", "methods_and_checks": ["Each cluster is a free molecule, whose name gives the bond that breaks after a dash, or as atoms 1 and 2 of its SMILES, and one step's rate isn't a film's etch rate. The functionals' values are def2-TZVPD single points by PySCF 2.15.1, in SMD water unless another continuum is named, on B3LYP-D4's structures, which a learned potential proposed, and with B3LYP-D4's vibrations. Any CCSD(T) is Psi4 1.11's DLPNO, with MP2's correction to the basis limit and ωB97M-V's solvation. The separate reactants are the cluster alone, and the etchant with its waters, each at 1 mol/L but for water, which is pure. Every method's barrier is along the path whose top is the lowest found by ωB97M-V, though it may start from a minimum beside that path, and every method's highest free energy is on that same path, which needn't be the lowest by the other methods. These calculations missed their check against measurements. ωB97M-V's barriers are 13 kJ/mol (17%) off on average for molecules in water, and order 49 of 53 clearly different pairs rightly, but its differences are about as far off as the measured ones are large. Against films' etch rates it's 27 kJ/mol (30%) off for Si, Ge and their compounds, and 44 (54%) too low for metals' oxides. It orders only 24 of 35 clear pairs of films rightly, and wrongly makes nitride faster than silica in dilute HF, and Ge slower than Si in H₂O₂."], "members": [{"member": "Si(OSiH₃)₂(OH)–OSiH₃", "ωB97M-V": 43.9, "PBE0-D3(BJ)": 56.2, "r²SCAN-D4": 39.9, "LC-ωPBE-D3(BJ)": 55.6, "ωB97M-V in C-PCM": 53.2}, {"member": "Si(OSiH₃)₂F–OSiH₃", "ωB97M-V": 45.2, "PBE0-D3(BJ)": 54.4, "r²SCAN-D4": 44.8, "LC-ωPBE-D3(BJ)": 54.9, "ωB97M-V in C-PCM": 58.8}, {"member": "Si(OSiH₃)₂(CH₃)–OSiH₃", "ωB97M-V": 65.4, "PBE0-D3(BJ)": 76.1, "r²SCAN-D4": 59.1, "LC-ωPBE-D3(BJ)": 78.1, "ωB97M-V in C-PCM": 74.9}], "agreement": {"margin": 4.0, "all methods": {"on_each_member's_sign": {"agree": 3, "disagree": 0}, "on_each_pair's_order": {"agree": 2, "disagree": 0, "too_close_to_tell": 1}}, "PBE0-D3(BJ) against ωB97M-V": {"on_each_member's_sign": {"agree": 3, "disagree": 0}, "on_each_pair's_order": {"agree": 2, "disagree": 0, "too_close_to_tell": 1}, "mean_difference": 10.7, "mean_absolute_difference_as_percent_of_the_mean_size": 20.8, "mean_absolute_difference_in_changes_between_members_as_percent_of_their_mean_size": 14.4}, "r²SCAN-D4 against ωB97M-V": {"on_each_member's_sign": {"agree": 3, "disagree": 0}, "on_each_pair's_order": {"agree": 2, "disagree": 0, "too_close_to_tell": 1}, "mean_difference": -3.57, "mean_absolute_difference_as_percent_of_the_mean_size": 6.9, "mean_absolute_difference_in_changes_between_members_as_percent_of_their_mean_size": 27.4}, "LC-ωPBE-D3(BJ) against ωB97M-V": {"on_each_member's_sign": {"agree": 3, "disagree": 0}, "on_each_pair's_order": {"agree": 2, "disagree": 0, "too_close_to_tell": 1}, "mean_difference": 11.4, "mean_absolute_difference_as_percent_of_the_mean_size": 22.1, "mean_absolute_difference_in_changes_between_members_as_percent_of_their_mean_size": 14.0}, "ωB97M-V in C-PCM against ωB97M-V": {"on_each_member's_sign": {"agree": 3, "disagree": 0}, "on_each_pair's_order": {"agree": 2, "disagree": 0, "too_close_to_tell": 1}, "mean_difference": 10.8, "mean_absolute_difference_as_percent_of_the_mean_size": 21.0, "mean_absolute_difference_in_changes_between_members_as_percent_of_their_mean_size": 20.0}}}]}